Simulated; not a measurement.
{"property": "how strain changes a point defect's energies", "host": "zinc-blende ZnSe", "formula": "ZnSe", "defect": "Co on a site of Zn", "symbol": "Co_Zn", "method": "Plane-wave PAW DFT, in a supercell of 256 sites with one k-point away from Γ, Gaussian smearing of 0.01 eV and no symmetry, at 0 K and without vibrations, dispersion or spin–orbit coupling. Each charge starts from its own lowest site, structure and spin, which a search of many sites, rebonded shapes and random moves had found in r²SCAN and HSE06, without strain. HSE06 relaxed the atoms to 0.005 eV/Å without strain, and to 0.01 at each strain of the series. DD-r²SCAN and r²SCAN each moved the atoms again, without strain. Each method has its own lattice and elastic constants, and its cutoff's middle is 390 eV in HSE06, 570 eV in DD-r²SCAN and 570 eV in r²SCAN. DD-r²SCAN is a dielectric-dependent global hybrid on r²SCAN, whose 15.6% of exact exchange is the inverse of r²SCAN's optical permittivity. G₀W₀ gives only the slope of the host's gap, on r²SCAN's orbitals and lattice and among 6×6×6 k-points. Each relaxed cell was searched for lower electronic states, with an open shell's net spin held. A strained one starts from the unstrained structure and magnetic order, so another form may come lower under strain. Dipoles come from the stress less the perfect supercell's, averaged over the defect's own symmetry.", "known_error": "Against measurements, and as a share of their mean size, HSE06 missed the volumes of 12 dopants in Si, Ge, GaAs and diamond by 20% on average, the pressure shifts of 16 levels in Si, Ge, GaAs and InP by 19%, and the traceless dipoles of 6 defects in Si and diamond by 26%, with every clear sign right. Most of those levels' shifts are largely the band's own. No other host was checked, and so no oxide or nitride.", "definitions": "Strain and stress are positive in tension. The conventional cell's a lies along x and its b in the plane of x and y, and tensors are listed as xx, yy, zz, yz, xz and xy. The elastic dipole is minus the formation energy's slope in the strain, with the atoms' chemical potentials fixed. The relaxation volume is that energy's slope in the pressure, where 1 Å³ is 6.24 meV/GPa. It's the crystal's change of volume at a fixed number of sites. An atom's listed neighbours are only its nearest, and may leave out bonds that are over about a tenth longer. Under biaxial strain the crystal is a film on the named plane with a free face, and under uniaxial stress a bar along the named direction with free sides, both by linear elasticity.", "notes": [], "host_crystal": {"space_group": "F-43m", "a_b_c_Å": {"HSE06": [5.701, 5.701, 5.701], "DD-r²SCAN": [5.664, 5.664, 5.664], "r²SCAN": [5.667, 5.667, 5.667]}, "volume_per_atom_Å3": {"HSE06": 23.16, "DD-r²SCAN": 22.71, "r²SCAN": 22.74}, "bulk_modulus_GPa": {"HSE06": 62, "DD-r²SCAN": 67, "r²SCAN": 65}, "elastic_constants_in_HSE06_GPa": {"C11": 87, "C12": 50, "C44": 40}, "band_gap_eV": {"HSE06": 2.34, "DD-r²SCAN": 2.82, "r²SCAN": 1.88}, "gap_under_pressure_meV_per_GPa": {"HSE06": 72.1, "DD-r²SCAN": 69.9, "r²SCAN": 65.7, "G₀W₀": 77.5}}, "states": [{"charge": 0, "net_spin_μB": 3, "structure_in_HSE06": {"point_group_within_0.04_Å": "-43m", "in_words": "One Co has 4 Se at 2.45 Å, and lies on a site of Zn, which in the perfect crystal has 4 neighbours at a mean 2.47 Å. The largest moments, in μB, are 2.63 on Co.", "nearest_atoms_Å": ["Co 0.00 0.00 0.00", "Se 1.42 1.42 1.42", "Se 1.42 -1.42 -1.42", "Se -1.42 1.42 -1.42", "Se -1.42 -1.42 1.42"]}, "Bader_charges_and_volumes_in_HSE06": "Co +0.92 e and 14.6 Å³; the perfect host's Se -0.86 e and 31.6 Å³; the perfect host's Zn +0.86 e and 14.7 Å³", "elastic_dipole_eV": {"HSE06": [-0.4, -0.4, -0.4, 0.0, 0.0, 0.0], "DD-r²SCAN": [-0.3, -0.3, -0.3, 0.0, 0.0, 0.0], "r²SCAN": [-0.9, -0.9, -0.9, 0.0, 0.0, 0.0]}, "relaxation_volume_Å3": {"HSE06": -1.0, "DD-r²SCAN": -0.7, "r²SCAN": -2.2}, "slopes_of_the_formation_energy": {"meV_per_%_of_biaxial_strain": {"(0 0 1)": {"HSE06": 3, "DD-r²SCAN": 2, "r²SCAN": 8}}, "meV_per_%_of_strain_under_uniaxial_stress": {"[1 1 0]": {"HSE06": 2, "DD-r²SCAN": 1, "r²SCAN": 4}}}}], "agreement_of_the_methods": "Each of the defect's volumes and slopes has 3 methods. Of the 1 that aren't close to zero, they agree on every sign, and their range is a median 70% of the largest size.", "series_in_HSE06": {"hydrostatic_pressure": {"volume_change_%": [-1.5, 0.0, 1.5], "pressure_GPa": [0.97, 0.0, -0.9], "band_gap_eV": [2.405, 2.338, 2.271], "charge_0": {"change_in_formation_energy_meV": [-6, 0, 5], "mean_distance_from_Co_to_its_4_nearest_Se_Å": [2.441, 2.454, 2.466]}}, "biaxial_strain_on_(0 0 1)": {"strain_%": [-2.0, -1.0, 0.0, 1.0, 2.0], "stress_GPa": [-1.68, -0.82, 0.0, 0.77, 1.49], "volume_change_per_unit_strain": 0.85, "band_gap_eV": [2.349, 2.346, 2.338, 2.247, 2.16], "charge_0": {"change_in_formation_energy_meV": [-8, -4, 0, 3, 5], "mean_distance_from_Co_to_its_4_nearest_Se_Å": [2.439, 2.447, 2.454, 2.461, 2.468]}}, "uniaxial_stress_along_[1 1 0]": {"strain_%": [-1.0, 0.0, 1.0], "stress_GPa": [-0.81, 0.0, 0.78], "volume_change_per_unit_strain": 0.43, "band_gap_eV": [2.31, 2.338, 2.292], "charge_0": {"change_in_formation_energy_meV": [-2, 0, 1], "mean_distance_from_Co_to_its_4_nearest_Se_Å": [2.45, 2.454, 2.457]}}}, "run_times": ["HSE06 relaxation and search for lower states of the perfect supercell, in the DFT code (256 atoms): 89 s on one H100.", "HSE06 relaxation and search for lower states, in the DFT code (256 atoms): 131 s on one H100.", "HSE06 relaxations and searches for lower states under strain of the perfect supercell, in the DFT code, 3 runs (256 atoms): 170 to 328 s each on one H100.", "HSE06 relaxations and searches for lower states under strain, in the DFT code (256 atoms): 757 s on one H100.", "DD-r²SCAN relaxation and search for lower states of the perfect supercell, in the DFT code (256 atoms): 177 s on one H200.", "DD-r²SCAN relaxation and search for lower states, in the DFT code (256 atoms): 215 s on one H100.", "r²SCAN relaxation and search for lower states of the perfect supercell, in the DFT code (256 atoms): 510 s on 32 vCPUs (Intel Xeon).", "r²SCAN relaxation and search for lower states, in the DFT code (256 atoms): 1,377 s on 32 vCPUs (AMD EPYC 9755)."]}